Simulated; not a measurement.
{"series": "Adsorption of compounds of Zr on 4H-SiC(0001), with one H on each top Si atom", "what_changes": "the ligands", "about": "These values are gathered from the members' own records, and the series may have further members that aren't given here. A pair of members is compared in the methods that have both. The methods disagree on it if two put it in opposite orders, each by more than any stated margin, and it's otherwise too close to tell if one is within that margin. Signs are counted likewise. A percentage is null where the mean size is within the margin. Agreement between methods doesn't show that they're right.", "quantities": [{"quantity": "adsorption energy, in eV", "methods_and_checks": ["Plane-wave PAW DFT, with one adsorbate in a periodic slab's cell. A learned potential proposed the poses, r²SCAN+rVV10 relaxed the best, and the other functionals took its lowest structure, which they relaxed again on metals and left as it was elsewhere, so another form may be lower in them. Each value is for the lowest structure found in which the adsorbate stays whole, counted from the clean slab and the free adsorbate, and is negative for binding. A member that reacted in every start, or in effect in its lowest structure, is missing. Reactions weren't searched for and no barrier was calculated, so a member with no remark on a lower product may be only metastable too. Members can also differ in their cell, as each one's coverage shows, and unlike surfaces in their slab's thickness and in how fully they're ended."], "members": [{"member": "ZrCl4", "note": "1.0 per nm²; no bond to the surface; its class is unchecked against measurements", "r²SCAN+rVV10": -0.32, "rev-vdW-DF2": -0.31, "RPBE-D3": -0.37, "HSE06-D3": -0.54, "ωB97M-V": -0.41}, {"member": "Zr(NMe2)4", "note": "1.0 per nm²; no bond to the surface; without the slab its periodic images attract it by 0.07 eV in r²SCAN+rVV10; its class is unchecked against measurements", "r²SCAN+rVV10": -0.62, "rev-vdW-DF2": -0.6, "RPBE-D3": -0.69, "HSE06-D3": -0.84, "ωB97M-V": -0.78}, {"member": "ZrCp(NMe2)3", "note": "1.0 per nm²; no bond to the surface; without the slab its periodic images attract it by 0.06 eV in r²SCAN+rVV10; its class is unchecked against measurements", "r²SCAN+rVV10": -0.61, "rev-vdW-DF2": -0.59, "RPBE-D3": -0.66, "HSE06-D3": -0.81, "ωB97M-V": -0.78}, {"member": "Zr(NEtMe)4", "note": "0.6 per nm²; no bond to the surface; its class is unchecked against measurements", "r²SCAN+rVV10": -0.61, "rev-vdW-DF2": -0.58, "RPBE-D3": -0.64, "HSE06-D3": -0.8, "ωB97M-V": -0.77}], "agreement": {"margin": 0.05, "all methods": {"on_each_member's_sign": {"agree": 4, "disagree": 0}, "on_each_pair's_order": {"agree": 3, "disagree": 0, "too_close_to_tell": 3}}, "rev-vdW-DF2 against r²SCAN+rVV10": {"on_each_member's_sign": {"agree": 4, "disagree": 0}, "on_each_pair's_order": {"agree": 3, "disagree": 0, "too_close_to_tell": 3}, "mean_difference": 0.02, "mean_absolute_difference_as_percent_of_the_mean_size": 3.7, "mean_absolute_difference_in_changes_between_members_as_percent_of_their_mean_size": 6.7}, "RPBE-D3 against r²SCAN+rVV10": {"on_each_member's_sign": {"agree": 4, "disagree": 0}, "on_each_pair's_order": {"agree": 3, "disagree": 0, "too_close_to_tell": 3}, "mean_difference": -0.05, "mean_absolute_difference_as_percent_of_the_mean_size": 9.3, "mean_absolute_difference_in_changes_between_members_as_percent_of_their_mean_size": 13.3}, "HSE06-D3 against r²SCAN+rVV10": {"on_each_member's_sign": {"agree": 4, "disagree": 0}, "on_each_pair's_order": {"agree": 3, "disagree": 0, "too_close_to_tell": 3}, "mean_difference": -0.208, "mean_absolute_difference_as_percent_of_the_mean_size": 38.4, "mean_absolute_difference_in_changes_between_members_as_percent_of_their_mean_size": 12.2}, "ωB97M-V against r²SCAN+rVV10": {"on_each_member's_sign": {"agree": 4, "disagree": 0}, "on_each_pair's_order": {"agree": 3, "disagree": 0, "too_close_to_tell": 3}, "mean_difference": -0.145, "mean_absolute_difference_as_percent_of_the_mean_size": 26.9, "mean_absolute_difference_in_changes_between_members_as_percent_of_their_mean_size": 26.7}}}]}